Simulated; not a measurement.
{"series": "Ordered monolayers: R = 11-aminoundecyl; bare Ta(110); 5.21 molecules per nm²", "what_changes": "the head", "about": "These values are gathered from the members' own records, and the series may have further members that aren't given here. A pair of members is compared in the methods that have both. The methods disagree on it if two put it in opposite orders, each by more than any stated margin, and it's otherwise too close to tell if one is within that margin. Signs are counted likewise. A percentage is null where the mean size is within the margin. Agreement between methods doesn't show that they're right.", "quantities": [{"quantity": "the energy of the equation, per molecule, in eV", "methods_and_checks": ["Plane-wave PAW DFT in VASP 6.6.1, at 0 K with no vibrations. rev-vdW-DF2 relaxed the structures, and r²SCAN+rVV10, optB88-vdW and BEEF-vdW are single points on those. These calculations missed our marks against measured monolayers, as their changes of work function are off by 69 to 87%, mostly too negative, and their energies are unchecked. A second, harder search of 55 random layers found a packing over 0.1 eV lower for 3 of them, by up to 0.3 eV (16%). It moved their changes of work function, which depend strongly on the packing, by about 0.14 eV (12%) on average, and by up to 1.6 eV."], "members": [{"member": "R–COOH → RCOO* + ½ H₂", "note": "A carboxylate has bent over, and binds through its carbon too, with two single C–O bonds. Its dipole is unlike the upright form's.", "rev-vdW-DF2": -4.1, "r²SCAN+rVV10": -4.44, "optB88-vdW": -4.49, "BEEF-vdW": -3.46}, {"member": "R–PO(OH)₂ → RPO₃H* + ½ H₂", "rev-vdW-DF2": -3.91, "r²SCAN+rVV10": -4.21, "optB88-vdW": -4.43, "BEEF-vdW": -3.1}, {"member": "R–SH → RS* + ½ H₂", "rev-vdW-DF2": -3.58, "r²SCAN+rVV10": -3.88, "optB88-vdW": -3.89, "BEEF-vdW": -2.96}], "agreement": {"margin": 0.1, "all methods": {"on_each_member's_sign": {"agree": 3, "disagree": 0}, "on_each_pair's_order": {"agree": 2, "disagree": 0, "too_close_to_tell": 1}}, "r²SCAN+rVV10 against rev-vdW-DF2": {"on_each_member's_sign": {"agree": 3, "disagree": 0}, "on_each_pair's_order": {"agree": 3, "disagree": 0}, "mean_difference": -0.313, "mean_absolute_difference_as_percent_of_the_mean_size": 8.1, "mean_absolute_difference_in_changes_between_members_as_percent_of_their_mean_size": 7.7}, "optB88-vdW against rev-vdW-DF2": {"on_each_member's_sign": {"agree": 3, "disagree": 0}, "on_each_pair's_order": {"agree": 2, "disagree": 0, "too_close_to_tell": 1}, "mean_difference": -0.407, "mean_absolute_difference_as_percent_of_the_mean_size": 10.5, "mean_absolute_difference_in_changes_between_members_as_percent_of_their_mean_size": 40.4}, "BEEF-vdW against rev-vdW-DF2": {"on_each_member's_sign": {"agree": 3, "disagree": 0}, "on_each_pair's_order": {"agree": 3, "disagree": 0}, "mean_difference": 0.69, "mean_absolute_difference_as_percent_of_the_mean_size": 17.9, "mean_absolute_difference_in_changes_between_members_as_percent_of_their_mean_size": 36.5}}}, {"quantity": "the change of work function, in eV", "methods_and_checks": ["Plane-wave PAW DFT in VASP 6.6.1, at 0 K with no vibrations. rev-vdW-DF2 relaxed the structures, and r²SCAN+rVV10, optB88-vdW and BEEF-vdW are single points on those. These calculations missed our marks against measured monolayers, as their changes of work function are off by 69 to 87%, mostly too negative, and their energies are unchecked. A second, harder search of 55 random layers found a packing over 0.1 eV lower for 3 of them, by up to 0.3 eV (16%). It moved their changes of work function, which depend strongly on the packing, by about 0.14 eV (12%) on average, and by up to 1.6 eV."], "members": [{"member": "R–COOH → RCOO* + ½ H₂", "note": "A carboxylate has bent over, and binds through its carbon too, with two single C–O bonds. Its dipole is unlike the upright form's.", "rev-vdW-DF2": -1.56, "r²SCAN+rVV10": -1.72, "optB88-vdW": -1.47, "BEEF-vdW": -1.43}, {"member": "R–PO(OH)₂ → RPO₃H* + ½ H₂", "rev-vdW-DF2": -3.08, "r²SCAN+rVV10": -3.31, "optB88-vdW": -3.04, "BEEF-vdW": -2.93}, {"member": "R–SH → RS* + ½ H₂", "rev-vdW-DF2": -2.12, "r²SCAN+rVV10": -2.32, "optB88-vdW": -2.07, "BEEF-vdW": -2.04}], "agreement": {"margin": 0.3, "all methods": {"on_each_member's_sign": {"agree": 3, "disagree": 0}, "on_each_pair's_order": {"agree": 3, "disagree": 0}}, "r²SCAN+rVV10 against rev-vdW-DF2": {"on_each_member's_sign": {"agree": 3, "disagree": 0}, "on_each_pair's_order": {"agree": 3, "disagree": 0}, "mean_difference": -0.197, "mean_absolute_difference_as_percent_of_the_mean_size": 8.7, "mean_absolute_difference_in_changes_between_members_as_percent_of_their_mean_size": 4.6}, "optB88-vdW against rev-vdW-DF2": {"on_each_member's_sign": {"agree": 3, "disagree": 0}, "on_each_pair's_order": {"agree": 3, "disagree": 0}, "mean_difference": 0.06, "mean_absolute_difference_as_percent_of_the_mean_size": 2.7, "mean_absolute_difference_in_changes_between_members_as_percent_of_their_mean_size": 3.3}, "BEEF-vdW against rev-vdW-DF2": {"on_each_member's_sign": {"agree": 3, "disagree": 0}, "on_each_pair's_order": {"agree": 3, "disagree": 0}, "mean_difference": 0.12, "mean_absolute_difference_as_percent_of_the_mean_size": 5.3, "mean_absolute_difference_in_changes_between_members_as_percent_of_their_mean_size": 4.6}}}]}